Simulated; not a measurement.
{"material": "F-43m BAs(110) on Fd-3m MgRh₂O₄(110)", "family": "junctions of semiconductors and insulators", "design": {"substrate": "MgRh2O4", "film": "BAs", "fit": 1}, "method": "One abrupt interface between two stoichiometric slabs in vacuum, at 0 K, with the film strained to the substrate. Indices are on the axes of each space group's standard setting. Each crystal was relaxed beforehand in r²SCAN+rVV10 in VASP. The learned potential PET-MAD ranked its faces and endings, and with D3 chose the arrangement, and but for magnetic metals and some other magnets set the film's thinning and inner displacements and each slab's far face, which DFT holds as they are. r²SCAN+rVV10 in our DFT code (PAW, 480 eV, dipole correction) relaxed up to 6 Å on each side of the interface, and the same atoms of each slab alone, for up to three pairs of endings. The values are those of the pair with the highest work of separation less the cost of its two cuts, which is the potential's less what the bare slabs gain in DFT. Band edges are those of the unstrained bulk crystals in HSE06, plus any spin–orbit shift from r²SCAN in VASP, lined up by the atoms' potentials in each slab's middle, and followed to the interface along any field there.", "check_against_measurements": {"summary": "The valence offsets were compared with published measurements on 103 pairs, whatever face was measured, and the conduction offsets on 40, many of them derived from measured gaps. They were 0.91 and 0.93 eV off (root mean square). Half of the valence offsets were within 0.38 eV, but 19 missed by over 1 eV, and the worst by 3.9 eV. Sorted afterwards, those with a face that is said to be made neutral by a partly filled plane, or with a warning of a field, did no better than predicting no change, and those with a gap of over 6 eV were about 1.2 eV off. The work and the dipole are unchecked. About a fifth of the library was added after this comparison: most of its magnets, ordered alloys and semimetals, every crystal of over 24 atoms, and those with Pr, Nd or a noble gas.", "properties": {"valence offset": {"bar": "missed, with a mean error in a change of 0.92 eV, against a bar of 0.35 and 1.76 for predicting no change", "least_change_taken_as_resolved": "0.95 eV"}, "conduction offset": {"bar": "missed, with a mean error in a change of 0.70 eV, against a bar of 0.35 and 1.42 for predicting no change", "least_change_taken_as_resolved": "0.95 eV"}}}, "known_limit": "Our DFT code often warns that a k-mesh, which is shifted off Γ, lacks the crystal's symmetry. For 107 bulk crystals with that warning, the HSE06 gaps were within 0.1 eV of VASP's. Its effect on the slabs is untested.", "warnings": ["Nothing tests how far the two crystals would react in time, or whether this interface could be grown. Other faces, endings or oxygen contents can give very different values."], "caution": "Some of these results are doubtful; see the notes after them.", "substrate": {"formula": "MgRh2O4", "space_group": "Fd-3m", "lattice_lengths_A": [8.526, 8.526, 8.526], "face": "(110)", "cells_in_the_ending": 1, "outer_planes_before_relaxing": "RhO₂, Mg₂Rh₂O₄ at 1.5 Å, Rh₂O₄ at 3.0 Å (the cut goes through a plane of Rh₂O₄, and leaves it partly filled, with RhO₂)", "on_the_relaxed_bare_face": "each element's outermost atom lies at a depth of 0.0 Å for Rh, 0.3 Å for O and 1.9 Å for Mg", "hse06_gap_eV": 3.12, "r2scan_rvv10_gap_without_spin_orbit_coupling_eV": 1.57, "spin_orbit_coupling_included": true, "bare_ionisation_energy_eV": 6.09, "bare_electron_affinity_eV": 2.97}, "film": {"formula": "BAs", "space_group": "F-43m", "lattice_lengths_A": [4.78, 4.78, 4.78], "face": "(110)", "cells_in_the_ending": 1, "outer_planes_before_relaxing": "BAs, BAs at 1.7 Å", "on_the_relaxed_bare_face": "each element's outermost atom lies at a depth of 0.0 Å for As and 0.5 Å for B", "note": "The lattice lengths are the unstrained crystal's, and the bare levels the strained film's.", "hse06_gap_eV": 1.75, "r2scan_rvv10_gap_without_spin_orbit_coupling_eV": 1.34, "spin_orbit_coupling_included": true, "bare_ionisation_energy_eV": 5.65, "bare_electron_affinity_eV": 3.89}, "fit": "3 cells of BAs(110) on 1 of MgRh₂O₄(110), with [1-1-2] along [1-10], in 51.4 Å² and 196 atoms; the film is strained by +3.0% and +3.0% in the plane and −0.7% along its normal", "values": {"valence_offset_eV": 0.67, "conduction_offset_eV": -0.69, "work_of_separation_J_per_m2": 2.46, "shortest_distance_across_A": 1.39, "interface_dipole_eV": 0.23, "alignment": "straddling (type I), with the lower conduction edge in BAs and the higher valence edge in BAs"}, "standard_errors": {"work_of_separation_J_per_m2": 0.09, "valence_offset_eV": 0.08, "conduction_offset_eV": 0.08, "interface_dipole_eV": 0.08}, "definitions": {"valence_offset_eV": "The film's valence edge less the substrate's.", "conduction_offset_eV": "The film's conduction edge less the substrate's.", "work_of_separation_J_per_m2": "The energy to part the interface into two relaxed slabs, with the film still strained.", "shortest_distance_across_A": "The shortest distance between an atom of the substrate and one of the film.", "interface_dipole_eV": "How far joining raises the film's levels against the substrate's, from where a common vacuum level puts them.", "standard_errors": "Rough allowances for tied endings, a field in a slab, charge in r²SCAN's bands or a semimetal's gap on the k-mesh. They aren't statistical, and leave out the method's own error."}, "search": ["the learned potential PET-MAD, with D3's dispersion, relaxed 64 placings of 3 pairs of endings, and has a work of separation of 2.49 J/m² for this one", "MgRh₂O₄ ends, before relaxing and in one cell of its face, in RhO₂, Mg₂Rh₂O₄ at 1.5 Å, Rh₂O₄ at 3.0 Å (the cut goes through a plane of Rh₂O₄, and leaves it partly filled, with RhO₂)", "BAs ends, before relaxing and in one cell of its face, in BAs, BAs at 1.7 Å"], "other_endings": ["in the same DFT with MgRh₂O₄ ending in RhO₂, Mg₂Rh₂O₄ at 1.6 Å (the cut goes through a plane of Rh₂O₄, and leaves it partly filled, with RhO₂), which ranks 0.00 J/m² behind: valence offset +0.73 eV, conduction offset −0.63 eV, dipole +0.14 eV and work of separation 2.28 J/m², with a bare ionisation energy of 6.23 eV for MgRh₂O₄ and B–O nearest across (its joined cell's furthest atom, of O, moved 0.74 Å; less sure, for a field in a slab, next to no gap in the joined cell, states deep in a bare slab's gap and a rearranged bare slab)", "in the same DFT with MgRh₂O₄ ending in MgRhO₂, Rh₂O₄ at 1.5 Å (the cut goes through a plane of Mg₂Rh₂O₄, and leaves it partly filled, with MgRhO₂), which ranks 0.18 J/m² behind: valence offset +0.68 eV, conduction offset −0.69 eV, dipole +0.49 eV and work of separation 2.13 J/m², with a bare ionisation energy of 5.83 eV for MgRh₂O₄ and B–O nearest across (its joined cell's furthest atom, of B, moved 0.57 Å; less sure, for next to no gap in the joined cell, states deep in a bare slab's gap and a rearranged bare slab)", "another pair of endings ties with the first, in this ranking or in the potential's alone, so its values could have come first"], "bonding": "shortest distance across 1.39 Å (B–O, the film's atom first); contacts within 1.17 times their covalent radii and 0.7 Å of both atoms' shortest: B–O 1.9 per nm² at 1.39 Å, As–O 1.9 per nm² at 1.79 Å, B–Rh 1.9 per nm² at 2.13 Å, As–Rh 1.9 per nm² at 2.52 Å, As–Mg 3.9 per nm² at 2.84–3.03 Å", "structure": {"cell_A": [[6.029, 0.0, 0.0], [0.0, 8.526, 0.0], [0.0, 0.0, 60.48]], "symbols": "Rh O O Mg Mg Rh Rh O O O O O O Rh Rh O O Mg Mg Rh Rh O O O O O O Rh Rh O O Mg Mg Rh Rh O O O O O O Rh Rh O O Mg Mg Rh Rh O O O O O O Rh Rh O O Mg Mg Rh Rh O O O O O O Rh Rh O O Mg Mg Rh Rh O O O O O O Rh Rh O O Mg Mg Rh Rh O O O O O O Rh Rh O O Mg Mg Rh Rh O O O O O O Rh B As B As B As B As B As B As B As B As B As B As B As B As B As B As B As B As B As B As B As B As B As B As B As B As B As B As B As B As B As B As B As B As B As B As B As B As B As B As B As B As B As B As", "substrate_atoms": 112, "positions_from_the_learned_potential_A": [[0.0, 7.39, 6.62], [3.01, 5.52, 6.94], [0.0, 5.47, 6.83], [0.0, 2.53, 8.7], [3.02, 8.34, 8.45], [4.49, 5.33, 8.13], [1.54, 5.33, 8.13], [1.35, 7.44, 8.15], [1.63, 3.36, 8.29], [4.68, 7.44, 8.14], [4.4, 3.36, 8.29], [0.0, 5.39, 9.59], [3.02, 5.27, 9.59], [3.02, 3.23, 9.7], [0.0, 7.45, 9.69], [6.03, 0.96, 9.84], [3.02, 1.16, 9.83], [3.01, 6.36, 11.23], [0.0, 4.31, 11.24], [1.51, 1.06, 11.23], [4.52, 1.06, 11.23], [4.43, 3.11, 11.23], [4.64, 7.53, 11.2], [1.59, 3.11, 11.22], [1.39, 7.53, 11.2], [3.01, 1.15, 12.62], [0.0, 0.98, 12.62], [0.0, 7.46, 12.73], [3.01, 3.2, 12.73], [3.01, 5.25, 12.85], [0.0, 5.41, 12.85], [0.0, 2.13, 14.24], [3.01, 0.0, 14.24], [4.52, 5.33, 14.24], [1.51, 5.33, 14.24], [1.39, 7.38, 14.24], [1.62, 3.28, 14.24], [4.64, 7.38, 14.24], [4.41, 3.28, 14.24], [0.0, 5.41, 15.63], [3.01, 5.25, 15.63], [3.01, 3.2, 15.74], [0.0, 7.46, 15.74], [0.0, 0.98, 15.86], [3.01, 1.15, 15.86], [3.01, 6.39, 17.25], [0.0, 4.26, 17.25], [1.51, 1.07, 17.25], [4.52, 1.07, 17.25], [4.41, 3.12, 17.25], [4.64, 7.54, 17.25], [1.62, 3.12, 17.25], [1.39, 7.54, 17.25], [3.01, 1.15, 18.64], [0.0, 0.98, 18.64], [0.0, 7.46, 18.76], [3.01, 3.2, 18.76], [3.01, 5.25, 18.87], [0.0, 5.41, 18.87], [0.0, 2.13, 20.27], [3.01, 0.0, 20.27], [4.52, 5.33, 20.27], [1.51, 5.33, 20.27], [1.39, 7.38, 20.27], [1.62, 3.28, 20.27], [4.64, 7.38, 20.27], [4.41, 3.28, 20.27], [0.0, 5.41, 21.66], [3.01, 5.25, 21.66], [3.01, 3.2, 21.77], [0.0, 7.46, 21.77], [0.0, 0.98, 21.89], [3.01, 1.15, 21.89], [3.01, 6.39, 23.28], [0.0, 4.26, 23.28], [1.51, 1.07, 23.28], [4.52, 1.07, 23.28], [4.41, 3.12, 23.28], [4.64, 7.54, 23.28], [1.62, 3.12, 23.28], [1.39, 7.54, 23.28], [3.01, 1.15, 24.67], [0.0, 0.98, 24.67], [0.0, 7.46, 24.79], [3.01, 3.2, 24.79], [3.01, 5.25, 24.9], [0.0, 5.41, 24.9], [6.03, 2.14, 26.29], [3.01, 8.5, 26.32], [4.52, 5.33, 26.29], [1.5, 5.33, 26.3], [1.39, 7.38, 26.27], [1.62, 3.28, 26.27], [4.62, 7.37, 26.27], [4.42, 3.29, 26.28], [6.03, 5.43, 27.7], [3.02, 5.25, 27.67], [3.02, 3.2, 27.77], [6.02, 7.47, 27.81], [0.0, 0.99, 27.91], [3.09, 1.17, 27.91], [3.0, 6.47, 29.28], [6.01, 4.23, 29.27], [1.55, 1.05, 29.23], [4.56, 1.08, 29.32], [4.4, 3.15, 29.25], [4.59, 7.59, 29.18], [1.55, 3.11, 29.14], [1.47, 7.61, 29.07], [3.05, 1.24, 30.64], [0.1, 0.95, 30.64], [2.65, 3.93, 30.64], [1.59, 6.44, 53.36], [5.8, 7.28, 53.86], [2.8, 0.9, 52.1], [2.85, 7.33, 52.1], [1.79, 6.58, 50.41], [5.82, 7.3, 50.42], [4.81, 6.59, 48.74], [2.81, 7.3, 48.74], [1.8, 6.59, 47.06], [5.83, 7.3, 47.06], [4.81, 6.59, 45.39], [2.81, 7.3, 45.39], [1.8, 6.59, 43.71], [5.83, 7.3, 43.71], [2.8, 0.9, 42.03], [2.81, 7.3, 42.03], [1.8, 6.59, 40.35], [5.83, 7.3, 40.35], [4.81, 6.59, 38.67], [2.81, 7.3, 38.67], [1.8, 6.59, 36.99], [5.83, 7.3, 36.99], [4.81, 6.58, 35.33], [2.81, 7.3, 35.32], [1.81, 6.56, 33.66], [5.88, 7.34, 33.65], [4.62, 6.5, 32.36], [2.79, 7.19, 31.96], [3.6, 3.6, 53.36], [1.79, 4.44, 53.86], [4.81, 6.58, 52.1], [4.86, 4.49, 52.1], [3.8, 3.74, 50.41], [1.8, 4.45, 50.42], [0.79, 3.75, 48.74], [4.82, 4.46, 48.74], [3.81, 3.75, 47.06], [1.81, 4.46, 47.06], [0.79, 3.75, 45.39], [4.82, 4.46, 45.39], [3.81, 3.75, 43.71], [1.81, 4.46, 43.71], [4.81, 6.59, 42.03], [4.82, 4.46, 42.03], [3.81, 3.75, 40.35], [1.81, 4.46, 40.35], [0.79, 3.75, 38.67], [4.82, 4.46, 38.67], [3.81, 3.75, 36.99], [1.81, 4.46, 36.99], [0.79, 3.74, 35.34], [4.83, 4.46, 35.33], [3.82, 3.73, 33.65], [1.82, 4.46, 33.66], [0.97, 3.77, 31.91], [4.79, 4.53, 31.94], [5.61, 0.75, 53.36], [3.79, 1.6, 53.86], [0.8, 3.74, 52.1], [0.85, 1.64, 52.1], [5.81, 0.9, 50.41], [3.81, 1.61, 50.42], [2.8, 0.9, 48.74], [0.8, 1.62, 48.74], [5.82, 0.9, 47.06], [3.82, 1.62, 47.06], [2.8, 0.9, 45.39], [0.8, 1.62, 45.39], [5.82, 0.9, 43.71], [3.82, 1.62, 43.71], [0.79, 3.75, 42.03], [0.8, 1.62, 42.03], [5.82, 0.9, 40.35], [3.82, 1.62, 40.35], [2.8, 0.9, 38.67], [0.8, 1.62, 38.67], [5.82, 0.9, 36.99], [3.82, 1.62, 36.99], [2.8, 0.9, 35.3], [0.8, 1.63, 35.33], [5.76, 0.91, 33.69], [3.8, 1.61, 33.61], [2.74, 0.81, 31.93], [0.79, 1.67, 32.13]], "relaxed_positions_A": [[0.0, 7.39, 6.62], [3.01, 5.52, 6.94], [0.0, 5.47, 6.83], [0.0, 2.53, 8.7], [3.02, 8.34, 8.45], [4.49, 5.33, 8.13], [1.54, 5.33, 8.13], [1.35, 7.44, 8.15], [1.63, 3.36, 8.29], [4.68, 7.44, 8.14], [4.4, 3.36, 8.29], [0.0, 5.39, 9.59], [3.02, 5.27, 9.59], [3.02, 3.23, 9.7], [0.0, 7.45, 9.69], [6.03, 0.96, 9.84], [3.02, 1.16, 9.83], [3.01, 6.36, 11.23], [0.0, 4.31, 11.24], [1.51, 1.06, 11.23], [4.52, 1.06, 11.23], [4.43, 3.11, 11.23], [4.64, 7.53, 11.2], [1.59, 3.11, 11.22], [1.39, 7.53, 11.2], [3.01, 1.15, 12.62], [0.0, 0.98, 12.62], [0.0, 7.46, 12.73], [3.01, 3.2, 12.73], [3.01, 5.25, 12.85], [0.0, 5.41, 12.85], [0.0, 2.13, 14.24], [3.01, 0.0, 14.24], [4.52, 5.33, 14.24], [1.51, 5.33, 14.24], [1.39, 7.38, 14.24], [1.62, 3.28, 14.24], [4.64, 7.38, 14.24], [4.41, 3.28, 14.24], [0.0, 5.41, 15.63], [3.01, 5.25, 15.63], [3.01, 3.2, 15.74], [0.0, 7.46, 15.74], [0.0, 0.98, 15.86], [3.01, 1.15, 15.86], [3.01, 6.39, 17.25], [0.0, 4.26, 17.25], [1.51, 1.07, 17.25], [4.52, 1.07, 17.25], [4.41, 3.12, 17.25], [4.64, 7.54, 17.25], [1.62, 3.12, 17.25], [1.39, 7.54, 17.25], [3.01, 1.15, 18.64], [0.0, 0.98, 18.64], [0.0, 7.46, 18.76], [3.01, 3.2, 18.76], [3.01, 5.25, 18.87], [0.0, 5.41, 18.87], [0.0, 2.13, 20.27], [3.01, 0.0, 20.27], [4.52, 5.33, 20.27], [1.51, 5.33, 20.27], [1.39, 7.38, 20.27], [1.62, 3.28, 20.27], [4.64, 7.38, 20.27], [4.41, 3.28, 20.27], [0.0, 5.41, 21.66], [3.01, 5.25, 21.66], [3.01, 3.2, 21.77], [0.0, 7.46, 21.77], [0.0, 0.98, 21.89], [3.01, 1.15, 21.89], [3.01, 6.39, 23.28], [0.0, 4.26, 23.28], [1.51, 1.07, 23.28], [4.52, 1.07, 23.28], [4.41, 3.12, 23.28], [4.64, 7.54, 23.28], [1.62, 3.12, 23.28], [1.39, 7.54, 23.28], [3.01, 1.15, 24.67], [0.0, 0.98, 24.67], [0.0, 7.46, 24.79], [3.01, 3.2, 24.79], [3.01, 5.25, 24.9], [0.0, 5.41, 24.9], [6.03, 2.14, 26.29], [3.02, 8.51, 26.32], [4.52, 5.34, 26.29], [1.51, 5.34, 26.29], [1.38, 7.38, 26.28], [1.62, 3.28, 26.28], [4.63, 7.37, 26.28], [4.41, 3.29, 26.29], [6.02, 5.44, 27.69], [3.02, 5.24, 27.66], [3.02, 3.2, 27.79], [6.02, 7.48, 27.83], [0.01, 1.0, 27.93], [3.07, 1.17, 27.92], [3.0, 6.46, 29.25], [6.01, 4.2, 29.23], [1.54, 1.06, 29.27], [4.54, 1.09, 29.34], [4.38, 3.14, 29.28], [4.59, 7.61, 29.18], [1.57, 3.1, 29.19], [1.47, 7.61, 29.09], [3.05, 1.23, 30.66], [0.09, 0.98, 30.66], [2.72, 3.98, 30.67], [1.59, 6.43, 53.43], [5.8, 7.28, 53.92], [2.8, 0.9, 52.17], [2.85, 7.33, 52.17], [1.79, 6.58, 50.48], [5.82, 7.29, 50.48], [4.81, 6.58, 48.81], [2.81, 7.3, 48.81], [1.8, 6.58, 47.13], [5.83, 7.3, 47.13], [4.81, 6.58, 45.45], [2.81, 7.3, 45.45], [1.8, 6.58, 43.77], [5.83, 7.3, 43.77], [2.8, 0.9, 42.09], [2.81, 7.3, 42.09], [1.8, 6.58, 40.41], [5.83, 7.3, 40.41], [4.81, 6.58, 38.74], [2.81, 7.3, 38.74], [1.8, 6.58, 37.06], [5.83, 7.3, 37.06], [4.81, 6.58, 35.39], [2.82, 7.3, 35.38], [1.8, 6.55, 33.73], [5.88, 7.35, 33.71], [4.63, 6.48, 32.44], [2.78, 7.15, 32.0], [3.6, 3.59, 53.43], [1.78, 4.44, 53.92], [4.81, 6.58, 52.17], [4.86, 4.48, 52.17], [3.8, 3.74, 50.48], [1.8, 4.45, 50.48], [0.79, 3.74, 48.81], [4.82, 4.46, 48.81], [3.81, 3.74, 47.13], [1.81, 4.46, 47.13], [0.79, 3.74, 45.45], [4.82, 4.46, 45.45], [3.81, 3.74, 43.77], [1.81, 4.46, 43.77], [4.81, 6.58, 42.09], [4.82, 4.46, 42.09], [3.81, 3.74, 40.41], [1.81, 4.46, 40.41], [0.79, 3.74, 38.74], [4.82, 4.46, 38.74], [3.81, 3.74, 37.06], [1.81, 4.46, 37.06], [0.79, 3.74, 35.4], [4.83, 4.45, 35.38], [3.81, 3.73, 33.72], [1.81, 4.46, 33.72], [1.03, 3.76, 31.94], [4.8, 4.52, 31.99], [5.61, 0.75, 53.43], [3.79, 1.6, 53.92], [0.79, 3.74, 52.17], [0.84, 1.64, 52.17], [5.81, 0.89, 50.48], [3.81, 1.61, 50.48], [2.8, 0.9, 48.81], [0.8, 1.62, 48.81], [5.82, 0.9, 47.13], [3.82, 1.62, 47.13], [2.8, 0.9, 45.45], [0.8, 1.62, 45.45], [5.82, 0.9, 43.77], [3.82, 1.62, 43.77], [0.79, 3.74, 42.09], [0.8, 1.62, 42.09], [5.82, 0.9, 40.41], [3.82, 1.62, 40.41], [2.8, 0.9, 38.74], [0.8, 1.62, 38.74], [5.82, 0.9, 37.06], [3.82, 1.62, 37.06], [2.8, 0.9, 35.36], [0.8, 1.63, 35.4], [5.77, 0.93, 33.74], [3.79, 1.61, 33.66], [2.73, 0.81, 31.95], [0.8, 1.67, 32.16]], "largest_force_eV_per_A": 0.069}, "notes_on_the_results": {"warnings": ["The slab of MgRh₂O₄ carries a field, by which its levels are put 0.47 eV higher at the interface than in its middle. The values are less sure for that.", "Alone, the slab of MgRh₂O₄ has states deep in its gap, as a face that isn't fully reconstructed does. Its bare levels, the dipole and the work may therefore be far from a real surface's, and so may the line-up where the crystals hardly bond.", "The joined cell has next to no gap in r²SCAN, so the offsets depend on how the states there are filled."]}, "run_times": ["structure search with the learned potential PET-MAD and D3 (196 atoms): 608 s on 16 vCPUs (AMD EPYC).", "r²SCAN+rVV10 potentials and edges of a bulk crystal in our DFT code, 2 runs (2 to 14 atoms): 4 to 6 s each on 16 vCPUs (AMD EPYC).", "HSE06 band edges of a bulk crystal in our DFT code, 2 runs (2 to 14 atoms): 8 to 12 s each on 16 vCPUs (AMD EPYC, Intel Xeon).", "r²SCAN+rVV10 relaxation of a slab in our DFT code, 7 runs (84 to 196 atoms): 83 to 3,181 s each on 16 vCPUs (AMD EPYC, Intel Xeon).", "r²SCAN+rVV10 single point of a slab in our DFT code, 7 runs (84 to 196 atoms): 58 to 1,045 s each on 16 vCPUs (AMD EPYC, Intel Xeon)."]}